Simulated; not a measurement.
{"property": "how strain changes a point defect's energies", "host": "hexagonal La2O3", "formula": "La2O3", "defect": "F on a site of O paired with Sr on a site of La", "symbol": "F_O–Sr_La", "method": "Plane-wave PAW DFT, in a supercell of 120 sites with one k-point away from Γ, Gaussian smearing of 0.01 eV and no symmetry, at 0 K and without vibrations, dispersion or spin–orbit coupling. Each charge starts from its own lowest site, structure and spin, which a search of many sites, rebonded shapes and random moves had found in r²SCAN and HSE06, without strain and with an older build. HSE06 relaxed the atoms to 0.005 eV/Å without strain, and to 0.01 at each strain of the series. DD-r²SCAN and r²SCAN each moved the atoms again, without strain. Each method has its own lattice and elastic constants, and its cutoff's middle is 510 eV in HSE06, 570 eV in DD-r²SCAN and 570 eV in r²SCAN. DD-r²SCAN is a dielectric-dependent global hybrid on r²SCAN, whose 22.5% of exact exchange is the inverse of r²SCAN's optical permittivity. Each relaxed cell was searched for lower electronic states. A strained one starts from the unstrained structure and magnetic order, so another form may come lower under strain. Dipoles come from the stress less the perfect supercell's, averaged over the defect's own symmetry. Charged formation energies have Kumagai and Oba's correction, with r²SCAN's static permittivity and its slope in the strain. Their dipoles take the band edge's own slope, in place of the program's estimated offset.", "known_error": "Against measurements, and as a share of their mean size, HSE06 missed the volumes of 12 dopants in Si, Ge, GaAs and diamond by 20% on average, the pressure shifts of 16 levels in Si, Ge, GaAs and InP by 19%, and the traceless dipoles of 6 defects in Si and diamond by 26%, with every clear sign right. Most of those levels' shifts are largely the band's own. No other host was checked, and so no oxide or nitride.", "definitions": "Strain and stress are positive in tension. The conventional cell's a lies along x and its b in the plane of x and y, and tensors are listed as xx, yy, zz, yz, xz and xy. The elastic dipole is minus the formation energy's slope in the strain, with the atoms' chemical potentials fixed. The relaxation volume is that energy's slope in the pressure, where 1 Å³ is 6.24 meV/GPa. It's the crystal's change of volume at a fixed number of sites. An atom's listed neighbours are only its nearest, and may leave out bonds that are over about a tenth longer. A charged defect's values depend on where its electrons go, and have the Fermi level tied to the valence band's top unless they name the conduction band. Where a strain splits either edge, dipoles and slopes take its mean, while the series takes the highest valence state and the lowest conduction one. In this host two valleys of the valence band's top are nearly level, so its slope is a blend of theirs. Under biaxial strain the crystal is a film on the named plane with a free face, and under uniaxial stress a bar along the named direction with free sides, both by linear elasticity. Slopes are for the printed orientation under each equivalent plane or direction. The series takes at each sign the one that lowers the energy most, as if the defect could turn. Each charge is oriented and turned by itself, so the difference of two charges' printed slopes needn't be a level's. The values hold only for the printed form and its copies under the host's symmetry. Any form on an unlike site or along an unlike bond wasn't strained, though it can lie close in energy and have slopes of the other sign.", "notes": ["At the charge -2: In the search this pair lay above its separated parts at every Fermi level, so it isn't bound, and would last only while they can't move.", "By the search it can also take the charge +1, at which it wasn't strained."], "host_crystal": {"space_group": "P-3m1", "a_b_c_Å": {"HSE06": [3.919, 3.919, 6.139], "DD-r²SCAN": [3.923, 3.923, 6.111], "r²SCAN": [3.935, 3.935, 6.127]}, "volume_per_atom_Å3": {"HSE06": 16.33, "DD-r²SCAN": 16.29, "r²SCAN": 16.43}, "bulk_modulus_GPa": {"HSE06": 117, "DD-r²SCAN": 121, "r²SCAN": 116}, "elastic_constants_in_HSE06_GPa": {"C11": 215, "C12": 127, "C13": 83, "C14": 35, "C24": -35, "C33": 138, "C44": 63, "C56": 35, "C66": 44}, "band_gap_eV": {"HSE06": 5.28, "DD-r²SCAN": 6.05, "r²SCAN": 4.23}, "gap_under_pressure_meV_per_GPa": {"HSE06": 5.2, "DD-r²SCAN": 3.0, "r²SCAN": 1.8}, "dipole_to_add_per_unit_charge_for_the_conduction_band_in_HSE06_eV": [3.6, 3.6, -1.3, 0.0, 0.0, 0.0]}, "states": [{"charge": 0, "net_spin_μB": 0, "structure_in_HSE06": {"point_group_within_0.1_Å": "m", "in_words": "One Sr has 4 O at 2.38 to 2.53 Å, 1 F at 2.80 Å and 2 O at 2.85 Å, and lies on a site of La, which in the perfect crystal has 7 neighbours at a mean 2.53 Å. One F has 5 La at 2.78 to 2.83 Å, 1 Sr at 2.80 Å and 6 O at 3.06 to 3.15 Å, and lies on a site of O, which in the perfect crystal has 6 neighbours at a mean 2.73 Å.", "nearest_atoms_Å": ["Sr 1.01 0.58 -0.77", "F -1.01 -0.58 0.78", "O 3.00 1.73 -1.42", "O 0.94 -1.75 -1.39", "O -1.05 1.70 -1.39", "O 0.98 0.57 -3.29", "La -3.01 -1.74 2.32", "La -0.98 -2.90 -0.79", "La -3.00 0.61 -0.79", "La 1.06 -1.74 2.31", "La -0.98 1.79 2.31", "O 3.00 -0.65 0.86", "O 0.94 2.93 0.85", "O -2.90 0.54 2.90", "O -2.91 -1.68 -1.37", "O -0.98 -2.79 2.91", "O 0.93 0.55 2.89"]}, "Bader_charges_and_volumes_in_HSE06": "Sr +1.59 e and 16.8 Å³; F -0.88 e and 14.3 Å³; the perfect host's La +2.13 e and 18.6 Å³; the perfect host's O -1.42 e and 14.8 Å³", "elastic_dipole_eV": {"HSE06": [4.3, 4.7, 1.7, 0.2, 0.3, -0.3], "DD-r²SCAN": [3.8, 4.2, 0.8, 0.2, 0.3, -0.3], "r²SCAN": [3.7, 4.0, 0.8, 0.2, 0.3, -0.3]}, "relaxation_volume_Å3": {"HSE06": 3.8, "DD-r²SCAN": 2.6, "r²SCAN": 2.7}, "slopes_of_the_formation_energy": {"meV_per_%_of_biaxial_strain": {"(0 0 1)": {"HSE06": -70, "DD-r²SCAN": -69, "r²SCAN": -66}}, "meV_per_%_of_strain_under_uniaxial_stress": {"[1 0 0], [1 1 0]": {"HSE06": -7, "DD-r²SCAN": -9, "r²SCAN": -8}, "[0 1 0]": {"HSE06": -21, "DD-r²SCAN": -23, "r²SCAN": -21}}}}, {"charge": -2, "net_spin_μB": 0, "structure_in_HSE06": {"point_group_within_0.1_Å": "m", "in_words": "One Sr has 1 F at 2.35 Å, 2 O at 2.38 Å, 2 O at 2.61 to 2.66 Å and 2 O at 2.83 Å, and lies 0.18 Å from a site of La, which in the perfect crystal has 7 neighbours at a mean 2.53 Å. One F has 1 Sr at 2.35 Å, 3 La at 2.46 to 2.55 Å and 1 O at 2.81 Å, and lies 0.19 Å from a site of O, which in the perfect crystal has 4 neighbours at a mean 2.38 Å.", "nearest_atoms_Å": ["F 0.00 -1.12 -0.33", "Sr 0.00 1.12 0.33", "O 2.02 2.15 -0.42", "O -2.02 2.15 -0.42", "La 1.95 -2.50 0.22", "La -1.95 -2.50 0.22", "La 0.00 -1.40 -2.87", "O 0.00 0.91 -2.27", "O 0.00 3.33 1.81", "O 2.01 -0.19 1.83", "O -2.01 -0.19 1.83"]}, "elastic_dipole_eV": {"HSE06": [9.6, 9.0, 3.2, 0.4, 0.0, 0.0], "DD-r²SCAN": [9.3, 8.5, 2.2, 0.3, 0.0, 0.0], "r²SCAN": [9.5, 9.0, 0.8, 0.4, 0.0, 0.0]}, "relaxation_volume_Å3": {"HSE06": 7.6, "DD-r²SCAN": 6.1, "r²SCAN": 5.4}, "relaxation_volume_with_the_Fermi_level_at_the_conduction_band_Å3": {"HSE06": 5.9, "DD-r²SCAN": 5.2, "r²SCAN": 4.8}, "slopes_of_the_formation_energy": {"meV_per_%_of_biaxial_strain": {"(0 0 1)": {"HSE06": -147, "DD-r²SCAN": -150, "r²SCAN": -175}}, "meV_per_%_of_strain_under_uniaxial_stress": {"[1 0 0]": {"HSE06": -26, "DD-r²SCAN": -32, "r²SCAN": -34}, "[1 1 0], [0 1 0]": {"HSE06": -24, "DD-r²SCAN": -27, "r²SCAN": -33}}}}], "levels": [{"transition": "(0/-2)", "notes": ["These charges' lowest forms are different centres, on unlike sites, along unlike axes or with their parts exchanged. So this level and its shifts hold only if the defect can move from one to the other.", "In r²SCAN it lies outside the gap."], "above_the_valence_band_eV": {"HSE06": 5.17, "DD-r²SCAN": 5.67, "r²SCAN": 4.33}, "growth_of_its_distance_from_the_valence_band_meV_per_GPa": {"HSE06": 12, "DD-r²SCAN": 11, "r²SCAN": 8}, "growth_of_its_distance_from_the_conduction_band_meV_per_GPa": {"HSE06": -7, "DD-r²SCAN": -8, "r²SCAN": -7}}], "agreement_of_the_methods": "Each of the defect's volumes and slopes has 3 methods. Of the 11 that aren't close to zero, they agree on every sign, and their range is a median 19% of the largest size. They agree on the order of the charges' volumes.", "series_in_HSE06": {"hydrostatic_pressure": {"volume_change_%": [-1.5, 0.0, 1.5], "pressure_GPa": [1.81, 0.0, -1.7], "band_gap_eV": [5.284, 5.28, 5.272], "charge_0": {"change_in_formation_energy_meV": [38, 0, -46], "mean_distance_from_Sr_to_its_4_nearest_O_Å": [2.428, 2.439, 2.45], "mean_distance_from_F_to_its_5_nearest_La_Å": [2.786, 2.806, 2.826]}, "charge_-2": {"change_in_formation_energy_meV": [73, 0, -85], "mean_distance_from_Sr_to_its_1_nearest_F_Å": [2.335, 2.345, 2.355], "mean_distance_from_F_to_its_1_nearest_Sr_Å": [2.335, 2.345, 2.355]}, "(0/-2)_between_different_centres_above_the_valence_band_eV": [5.183, 5.165, 5.146]}, "biaxial_strain_on_(0 0 1)": {"strain_%": [-2.0, -1.0, 0.0, 1.0, 2.0], "stress_GPa": [-5.24, -2.52, 0.0, 2.3, 4.39], "volume_change_per_unit_strain": 0.79, "band_gap_eV": [5.377, 5.353, 5.28, 5.163, 5.05], "rise_of_the_valence_top_beyond_its_mean_slope_meV": [62, 15, 0, 29, 56], "charge_0": {"change_in_formation_energy_meV": [125, 66, 0, -73, -154], "mean_distance_from_Sr_to_its_4_nearest_O_Å": [2.416, 2.427, 2.439, 2.452, 2.465], "mean_distance_from_F_to_its_5_nearest_La_Å": [2.786, 2.796, 2.806, 2.816, 2.825]}, "charge_-2": {"change_in_formation_energy_meV": [149, 112, 0, -211, -427], "mean_distance_from_Sr_to_its_1_nearest_F_Å": [2.313, 2.328, 2.345, 2.364, 2.384], "mean_distance_from_F_to_its_1_nearest_Sr_Å": [2.313, 2.328, 2.345, 2.364, 2.384]}, "(0/-2)_between_different_centres_above_the_valence_band_eV": [5.177, 5.189, 5.165, 5.097, 5.029]}, "uniaxial_stress_along_[1 0 0]_unless_another_is_named": {"strain_%": [-1.0, 0.0, 1.0], "stress_GPa": [-0.83, 0.0, 0.81], "volume_change_per_unit_strain": 0.13, "band_gap_eV": [5.257, 5.28, 5.249], "rise_of_the_valence_top_beyond_its_mean_slope_meV": [35, 0, 14], "charge_0": {"direction": ["[1 0 0]", null, "[0 1 0]"], "change_in_formation_energy_meV": [8, 0, -21], "mean_distance_from_Sr_to_its_4_nearest_O_Å": [2.436, 2.439, 2.439], "mean_distance_from_F_to_its_5_nearest_La_Å": [2.808, 2.806, 2.816]}, "charge_-2": {"direction": ["[1 1 0]", null, "[1 0 0]"], "change_in_formation_energy_meV": [-47, 0, -56], "mean_distance_from_Sr_to_its_1_nearest_F_Å": [2.339, 2.345, 2.341], "mean_distance_from_F_to_its_1_nearest_Sr_Å": [2.339, 2.345, 2.341]}, "(0/-2)_between_different_centres_above_the_valence_band_eV": [5.138, 5.165, 5.148]}}, "run_times": ["HSE06 relaxation and search for lower states of the perfect supercell, in the DFT code (120 atoms): 48 s on one H200.", "HSE06 relaxation and search for lower states, in the DFT code, 2 runs (120 atoms): 31 to 35 s each on one H100.", "HSE06 relaxations and searches for lower states under strain of the perfect supercell, in the DFT code, 5 runs (120 atoms): 47 to 87 s each on one H200.", "HSE06 relaxations and searches for lower states under strain, in the DFT code, 2 runs (120 atoms): 188 to 227 s each on one H100.", "DD-r²SCAN relaxation and search for lower states of the perfect supercell, in the DFT code (120 atoms): 39 s on one H200.", "DD-r²SCAN relaxation and search for lower states, in the DFT code, 2 runs (120 atoms): 40 to 46 s each on one H100.", "r²SCAN relaxation and search for lower states of the perfect supercell, in the DFT code (120 atoms): 177 s on 8 vCPUs (AMD EPYC).", "r²SCAN relaxation and search for lower states, in the DFT code, 2 runs (120 atoms): 378 to 575 s each on 8 vCPUs (AMD EPYC 9755)."]}